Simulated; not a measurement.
{"series": "Adsorption of H2S on the hydroxylated (100) faces of Si and Ge, beyond DFT", "what_changes": "the share of Ge", "about": "These values are gathered from the members' own records, and the series may have further members that aren't given here. A pair of members is compared in the methods that have both. The methods disagree on it if two put it in opposite orders, each by more than any stated margin, and it's otherwise too close to tell if one is within that margin. Signs are counted likewise. A percentage is null where the mean size is within the margin. Agreement between methods doesn't show that they're right.", "quantities": [{"quantity": "adsorption energy, in eV", "methods_and_checks": ["Plane-wave PAW DFT, with one adsorbate in a periodic slab's cell. A learned potential proposed the poses, r²SCAN+rVV10 relaxed the best, and the other functionals took its lowest structure, which they relaxed again on metals and left as it was elsewhere, so another form may be lower in them. Each value is for the lowest structure found in which the adsorbate stays whole, counted from the clean slab and the free adsorbate, and is negative for binding. A member that reacted in every start, or in effect in its lowest structure, is missing. Reactions weren't searched for and no barrier was calculated, so a member with no remark on a lower product may be only metastable too. Members can also differ in their cell, as each one's coverage shows, and unlike surfaces in their slab's thickness and in how fully they're ended. The methods beyond DFT are single points on r²SCAN+rVV10's structures. The RPA takes the whole slab and PBEsol's orbitals, and rSE adds renormalised single excitations. A CCSD(T)-corrected value is RPA+rSE's on the slab, or failing that r²SCAN+rVV10's, plus CCSD(T)'s difference from it on a capped cluster."], "members": [{"member": "Si(100)-(2×1), with one OH and one H on each dimer, and every OH on the same side of the row", "note": "0.8 per nm²; hydrogen-bonded; counted from a metastable form of the clean slab; in r²SCAN+rVV10 its class is unchecked against measurements; in CCSD(T) its class is unchecked against measurements", "CCSD(T)-corrected": -0.38, "RPA+rSE": -0.42, "RPA": -0.29, "r²SCAN+rVV10": -0.42, "rev-vdW-DF2": -0.42, "RPBE-D3": -0.39, "HSE06-D3": -0.47, "ωB97M-V": -0.37}, {"member": "Si₀.₅Ge₀.₅(100), with OH on each dimer's Si and H on its Ge, on alternate sides of the row", "note": "0.8 per nm²; hydrogen-bonded; in r²SCAN+rVV10 its class is unchecked against measurements; in RPA+rSE its class is unchecked against measurements", "RPA+rSE": -0.43, "RPA": -0.35, "r²SCAN+rVV10": -0.44, "rev-vdW-DF2": -0.43, "RPBE-D3": -0.41, "HSE06-D3": -0.49, "ωB97M-V": -0.4}, {"member": "Ge(100)-(2×1), with one OH and one H on each dimer, and every OH on the same side of the row", "note": "0.8 per nm²; hydrogen-bonded; in r²SCAN+rVV10 its class is unchecked against measurements; in RPA+rSE its class is unchecked against measurements", "RPA+rSE": -0.46, "RPA": -0.33, "r²SCAN+rVV10": -0.46, "rev-vdW-DF2": -0.44, "RPBE-D3": -0.42, "HSE06-D3": -0.5, "ωB97M-V": -0.4}], "agreement": {"margin": 0.05, "all methods": {"on_each_member's_sign": {"agree": 3, "disagree": 0}, "on_each_pair's_order": {"agree": 0, "disagree": 0, "too_close_to_tell": 3}}, "RPA against RPA+rSE": {"on_each_member's_sign": {"agree": 3, "disagree": 0}, "on_each_pair's_order": {"agree": 0, "disagree": 0, "too_close_to_tell": 3}, "mean_difference": 0.113, "mean_absolute_difference_as_percent_of_the_mean_size": 26.0, "mean_absolute_difference_in_changes_between_members_as_percent_of_their_mean_size": null}, "r²SCAN+rVV10 against RPA+rSE": {"on_each_member's_sign": {"agree": 3, "disagree": 0}, "on_each_pair's_order": {"agree": 0, "disagree": 0, "too_close_to_tell": 3}, "mean_difference": -0.00333, "mean_absolute_difference_as_percent_of_the_mean_size": 0.8, "mean_absolute_difference_in_changes_between_members_as_percent_of_their_mean_size": null}, "rev-vdW-DF2 against RPA+rSE": {"on_each_member's_sign": {"agree": 3, "disagree": 0}, "on_each_pair's_order": {"agree": 0, "disagree": 0, "too_close_to_tell": 3}, "mean_difference": 0.00667, "mean_absolute_difference_as_percent_of_the_mean_size": 1.5, "mean_absolute_difference_in_changes_between_members_as_percent_of_their_mean_size": null}, "RPBE-D3 against RPA+rSE": {"on_each_member's_sign": {"agree": 3, "disagree": 0}, "on_each_pair's_order": {"agree": 0, "disagree": 0, "too_close_to_tell": 3}, "mean_difference": 0.03, "mean_absolute_difference_as_percent_of_the_mean_size": 6.9, "mean_absolute_difference_in_changes_between_members_as_percent_of_their_mean_size": null}, "HSE06-D3 against RPA+rSE": {"on_each_member's_sign": {"agree": 3, "disagree": 0}, "on_each_pair's_order": {"agree": 0, "disagree": 0, "too_close_to_tell": 3}, "mean_difference": -0.05, "mean_absolute_difference_as_percent_of_the_mean_size": 11.5, "mean_absolute_difference_in_changes_between_members_as_percent_of_their_mean_size": null}, "ωB97M-V against RPA+rSE": {"on_each_member's_sign": {"agree": 3, "disagree": 0}, "on_each_pair's_order": {"agree": 0, "disagree": 0, "too_close_to_tell": 3}, "mean_difference": 0.0467, "mean_absolute_difference_as_percent_of_the_mean_size": 10.7, "mean_absolute_difference_in_changes_between_members_as_percent_of_their_mean_size": null}}}]}